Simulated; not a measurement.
{"series": "Adsorption of O on layered materials, beyond DFT", "what_changes": "the material", "about": "These values are gathered from the members' own records, and the series may have further members that aren't given here. A pair of members is compared in the methods that have both. The methods disagree on it if two put it in opposite orders, each by more than any stated margin, and it's otherwise too close to tell if one is within that margin. Signs are counted likewise. A percentage is null where the mean size is within the margin. Agreement between methods doesn't show that they're right.", "quantities": [{"quantity": "adsorption energy, in eV", "methods_and_checks": ["Plane-wave PAW DFT, with one adsorbate in a periodic slab's cell. A learned potential proposed the poses, r²SCAN+rVV10 relaxed the best, and the other functionals took its lowest structure, which they relaxed again on metals and left as it was elsewhere, so another form may be lower in them. Each value is for the lowest structure found in which the adsorbate stays whole, counted from the clean slab and the free adsorbate, and is negative for binding. A member that reacted in every start, or in effect in its lowest structure, is missing. Reactions weren't searched for and no barrier was calculated, so a member with no remark on a lower product may be only metastable too. Members can also differ in their cell, as each one's coverage shows, and unlike surfaces in their slab's thickness and in how fully they're ended. The methods beyond DFT are single points on r²SCAN+rVV10's structures. The RPA takes the whole slab and PBEsol's orbitals, and rSE adds renormalised single excitations. A CCSD(T)-corrected value is RPA+rSE's on the slab, or failing that r²SCAN+rVV10's, plus CCSD(T)'s difference from it on a capped cluster."], "members": [{"member": "a free sheet of graphene", "note": "0.8 per nm²; O bonded to the surface's C at 1.45 Å; in r²SCAN+rVV10 its class is unchecked against measurements; in RPA its class is unchecked against measurements; a value beyond DFT has a doubt", "RPA": -1.27, "r²SCAN+rVV10": -1.77, "rev-vdW-DF2": -2.14, "RPBE-D3": -1.78}, {"member": "a free monolayer of MoS₂", "note": "0.7 per nm²; O bonded to the surface's S at 1.47 Å; in r²SCAN+rVV10 its class is unchecked against measurements; in RPA+rSE its class is unchecked against measurements", "RPA+rSE": -3.23, "RPA": -2.77, "r²SCAN+rVV10": -3.4, "rev-vdW-DF2": -3.64, "RPBE-D3": -3.4, "HSE06-D3": -3.21, "ωB97M-V": -3.06}], "agreement": {"margin": 0.05, "all methods": {"on_each_member's_sign": {"agree": 2, "disagree": 0}, "on_each_pair's_order": {"agree": 1, "disagree": 0}}, "r²SCAN+rVV10 against RPA": {"on_each_member's_sign": {"agree": 2, "disagree": 0}, "on_each_pair's_order": {"agree": 1, "disagree": 0}, "mean_difference": -0.565, "mean_absolute_difference_as_percent_of_the_mean_size": 28.0, "mean_absolute_difference_in_changes_between_members_as_percent_of_their_mean_size": 8.7}, "rev-vdW-DF2 against RPA": {"on_each_member's_sign": {"agree": 2, "disagree": 0}, "on_each_pair's_order": {"agree": 1, "disagree": 0}, "mean_difference": -0.87, "mean_absolute_difference_as_percent_of_the_mean_size": 43.1, "mean_absolute_difference_in_changes_between_members_as_percent_of_their_mean_size": 0.0}, "RPBE-D3 against RPA": {"on_each_member's_sign": {"agree": 2, "disagree": 0}, "on_each_pair's_order": {"agree": 1, "disagree": 0}, "mean_difference": -0.57, "mean_absolute_difference_as_percent_of_the_mean_size": 28.2, "mean_absolute_difference_in_changes_between_members_as_percent_of_their_mean_size": 8.0}}}]}